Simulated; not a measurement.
{"material": "P6/mmm NbAu₂(11-20) on I-42m Cu₂CdSiTe₄(001)", "family": "metals on semiconductors and insulators", "design": {"substrate": "Cu2CdSiTe4", "film": "NbAu2", "fit": 1}, "method": "One abrupt interface between two stoichiometric slabs in vacuum, at 0 K, with the film strained to the substrate. Indices are on the axes of each space group's standard setting. Each crystal was relaxed beforehand in r²SCAN+rVV10 in VASP. The learned potential PET-MAD ranked its faces and endings, and with D3 chose the arrangement, and but for magnetic metals and some other magnets set the film's thinning and inner displacements and each slab's far face, which DFT holds as they are. r²SCAN+rVV10 in our DFT code (PAW, 480 eV, dipole correction) relaxed up to 6 Å on each side of the interface, and the same atoms of each slab alone, for up to three pairs of endings. The values are those of the pair with the highest work of separation less the cost of its two cuts, which is the potential's less what the bare slabs gain in DFT. Band edges are those of the unstrained bulk crystals in HSE06, plus any spin–orbit shift from r²SCAN in VASP, lined up by the atoms' potentials in each slab's middle, and followed to the interface along any field there.", "check_against_measurements": {"summary": "The barriers were compared with published measurements on 249 pairs, whatever face was measured and with a pair's two barriers related by its measured gap, and were 0.45 eV off for electrons and 0.53 for holes (root mean square), with the largest misses on wide gaps. Their differences between two substrates under one metal beat predicting none, though for electrons only narrowly without the gaps of over 5 eV, but those between two metals on one substrate didn't: they were 0.44 eV off against 0.38, though 70% of those measured at 0.2 eV or more had the right sign. The works were compared with those of 62 pairs, mostly from liquid drops on ceramics or glass and then raised by 28% (the median by which the solid metals' calculated surface energies exceed their liquids' measured surface tensions), and were 0.76 J/m² too high on average, most of all on nitrides, SiC and diamond, and their differences were worse than predicting none (1.04 against 0.54 J/m²). The dipole is unchecked. Where two metals' barriers were calculated to differ by 0.65 eV or more, the measured difference was typically a third of that, so a ranking of metals is the calculation's, and may not hold in real contacts. The 25 electron barriers that were calculated at 0.6 eV or less, with 1.5 eV or more for holes, were 0.5 eV too low on average. About a fifth of the library was added after this comparison: most of its magnets, ordered alloys and semimetals, every crystal of over 24 atoms, and those with Pr, Nd or a noble gas. Eleven electron barriers with those metals, seven of them Cr's, were then 0.77 eV off, or 0.43 without Cr on BN, which was 2.2 eV too low. Three more were stopped unfinished.", "properties": {"electron barrier": {"bar": "missed, with an error in a change of substrate of 0.63 eV, against a bar of 0.40 and 1.31 for predicting no change", "least_change_taken_as_resolved": "0.65 eV"}, "hole barrier": {"bar": "missed, with an error in a change of substrate of 0.80 eV, against a bar of 0.40 and 1.71 for predicting no change", "least_change_taken_as_resolved": "0.8 eV"}}, "failed": {"a barrier's change between two metals on one substrate": "an error of 0.44 eV, against a bar of 0.40 and 0.38 for predicting no change", "work of separation": "an error in a change of 1.04 J/m², against a bar of 0.45 and 0.54 for predicting no change"}}, "warnings": ["Nothing tests how far the two crystals would react in time, or whether this interface could be grown. Other faces, endings or oxygen contents can give very different values."], "caution": "Some of these results are doubtful; see the notes after them.", "substrate": {"formula": "Cu2CdSiTe4", "space_group": "I-42m", "lattice_lengths_A": [6.119, 6.119, 11.788], "face": "(001)", "cells_in_the_ending": 1, "outer_planes_before_relaxing": "Cu, Te₂ at 1.4 Å, CdSi at 2.9 Å (the cut goes through a plane of Cu₂, and leaves it partly filled, with Cu)", "on_the_relaxed_bare_face": "each element's outermost atom lies at a depth of 0.0 Å for Cu, 0.0 Å for Te, 1.6 Å for Cd and 1.7 Å for Si", "hse06_gap_eV": 1.14, "r2scan_rvv10_gap_without_spin_orbit_coupling_eV": 0.75, "spin_orbit_coupling_included": true, "bare_ionisation_energy_eV": 4.86, "bare_electron_affinity_eV": 3.72}, "film": {"formula": "NbAu2", "space_group": "P6/mmm", "lattice_lengths_A": [4.65, 4.65, 2.733], "face": "(11-20)", "cells_in_the_ending": 1, "outer_planes_before_relaxing": "NbAu₂, NbAu₂ at 2.3 Å", "on_the_relaxed_bare_face": "each element's outermost atom lies at a depth of 0.0 Å for Au and 0.3 Å for Nb", "note": "The lattice lengths are the unstrained crystal's, and the bare levels the strained film's.", "bare_work_function_eV": 5.1}, "fit": "5 cells of NbAu₂(11-20) on 3 of Cu₂CdSiTe₄(001), with [1-10-1] along [110], in 112.3 Å² and 171 atoms; the film is strained by +1.9% and +0.1% in the plane and −0.8% along its normal", "values": {"electron_barrier_eV": 0.64, "hole_barrier_eV": 0.5, "work_of_separation_J_per_m2": 1.48, "shortest_distance_across_A": 2.5, "interface_dipole_eV": 0.74}, "standard_errors": {}, "definitions": {"electron_barrier_eV": "The substrate's conduction edge less the Fermi level.", "hole_barrier_eV": "The Fermi level less the substrate's valence edge.", "work_of_separation_J_per_m2": "The energy to part the interface into two relaxed slabs, with the film still strained.", "shortest_distance_across_A": "The shortest distance between an atom of the substrate and one of the film.", "interface_dipole_eV": "How far joining raises the film's levels against the substrate's, from where a common vacuum level puts them."}, "search": ["the learned potential PET-MAD, with D3's dispersion, relaxed 32 placings, and has a work of separation of 1.52 J/m² for this one", "Cu₂CdSiTe₄ ends, before relaxing and in one cell of its face, in Cu, Te₂ at 1.4 Å, CdSi at 2.9 Å (the cut goes through a plane of Cu₂, and leaves it partly filled, with Cu)", "NbAu₂ ends, before relaxing and in one cell of its face, in NbAu₂, NbAu₂ at 2.3 Å"], "other_endings": [], "bonding": "shortest distance across 2.50 Å (Au–Cu, the film's atom first); contacts within 1.17 times their covalent radii and 0.7 Å of both atoms' shortest: Au–Cu 5.3 per nm² at 2.50–3.00 Å, Nb–Cu 3.6 per nm² at 2.67–2.82 Å, Au–Te 4.5 per nm² at 2.75–3.15 Å, Nb–Te 5.3 per nm² at 2.78–3.38 Å", "structure": {"cell_A": [[6.119, 6.119, 0.0], [-12.239, 6.119, 0.0], [0.0, 0.0, 46.08]], "symbols": "Cu Te Te Cd Si Te Te Cu Cu Te Te Cd Si Te Te Cu Cu Te Te Cd Si Te Te Cu Cu Te Te Cd Si Te Te Cu Cu Te Te Cd Si Te Te Cu Cu Te Te Cd Si Te Te Cu Cu Te Te Cd Si Te Te Cu Cu Te Te Cd Si Te Te Cu Cu Te Te Cd Si Te Te Cu Cu Te Te Cd Si Te Te Cu Cu Te Te Cd Si Te Te Cu Cu Te Te Cd Si Te Te Cu Nb Au Au Nb Au Au Nb Au Au Nb Au Au Nb Au Au Nb Au Au Nb Au Au Nb Au Au Nb Au Au Nb Au Au Nb Au Au Nb Au Au Nb Au Au Nb Au Au Nb Au Au Nb Au Au Nb Au Au Nb Au Au Nb Au Au Nb Au Au Nb Au Au Nb Au Au Nb Au Au Nb Au Au Nb Au Au", "substrate_atoms": 96, "positions_from_the_learned_potential_A": [[-9.18, 6.15, 6.6], [-4.92, 10.72, 6.6], [-1.18, 7.66, 6.61], [-3.07, 9.17, 8.14], [-6.12, 6.12, 8.24], [-7.55, 4.71, 9.81], [-4.7, 7.52, 9.81], [-0.0, 9.18, 11.16], [-9.18, 6.12, 11.16], [-1.65, 7.77, 12.52], [-4.46, 10.58, 12.52], [-6.12, 6.12, 14.11], [-3.06, 9.18, 14.11], [-4.46, 7.77, 15.7], [-7.77, 4.46, 15.7], [-9.18, 6.12, 17.06], [-0.0, 9.18, 17.06], [-4.71, 10.83, 18.41], [-1.4, 7.52, 18.41], [-3.06, 9.18, 20.0], [-6.12, 6.12, 20.0], [-7.52, 4.71, 21.59], [-4.71, 7.52, 21.59], [-0.0, 9.18, 22.95], [-9.18, 6.12, 22.95], [-1.68, 7.81, 24.32], [-4.41, 10.54, 24.29], [-5.62, 6.56, 25.67], [-2.57, 9.65, 25.95], [-4.26, 8.27, 27.41], [-7.15, 5.94, 28.11], [-6.55, 9.08, 28.26], [3.05, 6.15, 6.6], [1.2, 4.6, 6.6], [-7.3, 7.66, 6.61], [3.05, 3.06, 8.14], [-0.0, 0.0, 8.24], [4.69, 4.71, 9.81], [-10.82, 7.52, 9.81], [-6.12, 9.18, 11.16], [3.06, 6.12, 11.16], [-7.77, 7.77, 12.52], [1.65, 4.46, 12.52], [6.12, 6.12, 14.11], [3.06, 3.06, 14.11], [1.65, 1.65, 15.7], [4.46, 4.46, 15.7], [3.06, 6.12, 17.06], [-6.12, 9.18, 17.06], [1.4, 4.71, 18.41], [-7.52, 7.52, 18.41], [3.06, 3.06, 20.0], [6.12, 6.12, 20.0], [4.71, 4.71, 21.59], [-10.83, 7.52, 21.59], [-6.12, 9.18, 22.95], [3.06, 6.12, 22.95], [-7.78, 7.8, 24.29], [1.61, 4.49, 24.3], [-6.15, 12.08, 25.83], [3.01, 3.08, 25.88], [-10.38, 7.46, 27.31], [4.05, 4.81, 27.57], [-0.06, 2.6, 28.19], [-3.06, 6.15, 6.6], [-4.92, 4.6, 6.6], [-1.18, 1.54, 6.61], [-3.07, 3.06, 8.14], [-0.0, 6.12, 8.24], [-1.43, 4.71, 9.81], [1.42, 7.52, 9.81], [-0.0, 3.06, 11.16], [-3.06, 6.12, 11.16], [-1.65, 1.65, 12.52], [-4.46, 4.46, 12.52], [-0.0, 6.12, 14.11], [-3.06, 3.06, 14.11], [1.65, 7.77, 15.7], [-1.65, 4.46, 15.7], [-3.06, 6.12, 17.06], [-0.0, 3.06, 17.06], [-4.71, 4.71, 18.41], [-1.4, 1.4, 18.41], [-3.06, 3.06, 20.0], [-0.0, 6.12, 20.0], [-1.4, 4.71, 21.59], [1.4, 7.52, 21.59], [-0.0, 3.06, 22.95], [-3.06, 6.12, 22.95], [-1.63, 1.63, 24.32], [-4.44, 4.39, 24.35], [-0.06, 6.17, 25.84], [-3.0, 3.01, 25.97], [1.64, 7.69, 27.7], [-1.62, 4.49, 27.49], [-5.83, 3.71, 28.24], [-7.02, 7.62, 39.18], [-8.77, 5.21, 39.48], [-5.26, 10.03, 39.48], [-10.69, 5.78, 37.17], [-6.41, 9.45, 37.04], [-7.63, 5.78, 37.04], [-7.02, 7.62, 34.77], [-8.86, 5.16, 34.77], [-5.17, 10.07, 34.77], [-10.69, 5.78, 32.41], [-6.45, 9.43, 32.54], [-7.6, 5.78, 32.53], [-8.18, 10.03, 30.28], [-8.88, 5.16, 30.2], [-5.22, 10.1, 30.21], [-5.79, 5.17, 39.18], [-1.42, 8.88, 39.48], [-4.04, 7.58, 39.48], [-3.34, 9.45, 37.17], [-5.18, 7.0, 37.04], [-6.41, 3.33, 37.04], [-5.79, 5.17, 34.77], [-1.52, 8.83, 34.77], [-3.94, 7.62, 34.77], [-3.32, 9.45, 32.44], [-5.15, 7.02, 32.49], [-6.37, 3.33, 32.54], [-7.02, 7.6, 30.41], [-1.43, 8.86, 30.13], [-3.94, 7.63, 30.13], [-4.57, 2.72, 39.18], [-0.2, 6.44, 39.48], [-2.82, 5.13, 39.48], [-2.12, 7.0, 37.17], [-3.96, 4.56, 37.04], [0.94, 7.0, 37.04], [-4.57, 2.72, 34.77], [-0.3, 6.38, 34.77], [-2.72, 5.17, 34.77], [-2.12, 7.0, 32.38], [-3.91, 4.54, 32.49], [0.91, 6.96, 32.46], [-5.78, 5.14, 30.43], [-0.33, 6.36, 30.09], [-2.92, 5.09, 29.99], [2.78, 6.4, 39.18], [1.02, 3.99, 39.48], [-1.59, 2.68, 39.48], [-0.9, 4.56, 37.17], [-2.73, 2.11, 37.04], [2.16, 4.56, 37.04], [2.77, 6.39, 34.77], [0.93, 3.94, 34.77], [-1.5, 2.72, 34.77], [-0.89, 4.55, 32.44], [-2.77, 2.05, 32.52], [2.21, 4.58, 32.51], [-4.62, 2.7, 30.36], [1.03, 4.02, 30.12], [-1.58, 2.68, 30.2], [-8.24, 10.07, 39.18], [-9.99, 7.66, 39.48], [-0.37, 0.24, 39.48], [0.33, 2.11, 37.17], [4.61, 5.78, 37.04], [-8.85, 8.23, 37.04], [-8.24, 10.06, 34.77], [-10.09, 7.61, 34.77], [-0.27, 0.28, 34.77], [0.31, 2.11, 32.43], [4.66, 5.79, 32.43], [-8.89, 8.22, 32.48], [2.76, 6.39, 30.18], [-10.09, 7.65, 30.11], [-0.39, 0.28, 29.97]], "relaxed_positions_A": [[-9.18, 6.15, 6.6], [-4.92, 10.72, 6.6], [-1.18, 7.66, 6.61], [-3.07, 9.17, 8.14], [-6.12, 6.12, 8.24], [-7.55, 4.71, 9.81], [-4.7, 7.52, 9.81], [0.0, 9.18, 11.16], [-9.18, 6.12, 11.16], [-1.65, 7.77, 12.52], [-4.46, 10.58, 12.52], [-6.12, 6.12, 14.11], [-3.06, 9.18, 14.11], [-4.46, 7.77, 15.7], [-7.77, 4.46, 15.7], [-9.18, 6.12, 17.06], [0.0, 9.18, 17.06], [-4.71, 10.83, 18.41], [-1.4, 7.52, 18.41], [-3.06, 9.18, 20.0], [-6.12, 6.12, 20.0], [-7.52, 4.71, 21.59], [-4.71, 7.52, 21.59], [0.0, 9.18, 22.95], [-9.18, 6.12, 22.95], [-1.65, 7.77, 24.32], [-4.3, 10.5, 24.34], [-5.67, 6.51, 25.63], [-2.46, 9.53, 26.08], [-4.26, 8.15, 27.42], [-7.19, 6.01, 28.11], [-6.49, 9.15, 28.24], [3.05, 6.15, 6.6], [1.2, 4.6, 6.6], [-7.3, 7.66, 6.61], [3.05, 3.06, 8.14], [-0.0, 0.0, 8.24], [4.69, 4.71, 9.81], [-10.82, 7.52, 9.81], [-6.12, 9.18, 11.16], [3.06, 6.12, 11.16], [-7.77, 7.77, 12.52], [1.65, 4.46, 12.52], [6.12, 6.12, 14.11], [3.06, 3.06, 14.11], [1.65, 1.65, 15.7], [4.46, 4.46, 15.7], [3.06, 6.12, 17.06], [-6.12, 9.18, 17.06], [1.4, 4.71, 18.41], [-7.52, 7.52, 18.41], [3.06, 3.06, 20.0], [6.12, 6.12, 20.0], [4.71, 4.71, 21.59], [-10.83, 7.52, 21.59], [-6.12, 9.18, 22.95], [3.06, 6.12, 22.95], [-7.78, 7.81, 24.27], [1.61, 4.48, 24.29], [-6.15, 12.01, 25.78], [3.02, 3.09, 25.89], [-10.39, 7.45, 27.3], [4.06, 4.84, 27.56], [-0.04, 2.56, 28.27], [-3.06, 6.15, 6.6], [-4.92, 4.6, 6.6], [-1.18, 1.54, 6.61], [-3.07, 3.06, 8.14], [-0.0, 6.12, 8.24], [-1.43, 4.71, 9.81], [1.42, 7.52, 9.81], [0.0, 3.06, 11.16], [-3.06, 6.12, 11.16], [-1.65, 1.65, 12.52], [-4.46, 4.46, 12.52], [0.0, 6.12, 14.11], [-3.06, 3.06, 14.11], [1.65, 7.77, 15.7], [-1.65, 4.46, 15.7], [-3.06, 6.12, 17.06], [0.0, 3.06, 17.06], [-4.71, 4.71, 18.41], [-1.4, 1.4, 18.41], [-3.06, 3.06, 20.0], [0.0, 6.12, 20.0], [-1.4, 4.71, 21.59], [1.4, 7.52, 21.59], [0.0, 3.06, 22.95], [-3.06, 6.12, 22.95], [-1.62, 1.62, 24.32], [-4.43, 4.39, 24.32], [-0.03, 6.14, 25.88], [-3.02, 2.99, 25.97], [1.59, 7.73, 27.7], [-1.64, 4.45, 27.55], [-6.23, 3.55, 28.19], [-7.03, 7.65, 39.19], [-8.78, 5.24, 39.49], [-5.28, 10.06, 39.49], [-10.7, 5.81, 37.18], [-6.42, 9.48, 37.06], [-7.65, 5.81, 37.06], [-7.03, 7.65, 34.79], [-8.88, 5.19, 34.79], [-5.19, 10.1, 34.79], [-10.71, 5.8, 32.44], [-6.47, 9.45, 32.56], [-7.62, 5.83, 32.53], [-8.18, 10.1, 30.29], [-8.9, 5.2, 30.21], [-5.23, 10.14, 30.24], [-5.81, 5.2, 39.19], [-1.44, 8.91, 39.49], [-4.06, 7.61, 39.49], [-3.36, 9.48, 37.18], [-5.2, 7.03, 37.06], [-6.42, 3.36, 37.06], [-5.81, 5.2, 34.79], [-1.54, 8.86, 34.79], [-3.96, 7.65, 34.79], [-3.34, 9.48, 32.48], [-5.16, 7.03, 32.49], [-6.4, 3.38, 32.54], [-7.03, 7.66, 30.39], [-1.53, 8.87, 30.18], [-4.01, 7.66, 30.12], [-4.58, 2.75, 39.19], [-0.22, 6.47, 39.49], [-2.83, 5.16, 39.49], [-2.14, 7.03, 37.18], [-3.97, 4.59, 37.06], [0.92, 7.03, 37.06], [-4.59, 2.75, 34.79], [-0.31, 6.41, 34.79], [-2.74, 5.2, 34.79], [-2.13, 7.04, 32.44], [-3.94, 4.57, 32.5], [0.9, 7.04, 32.49], [-5.81, 5.15, 30.37], [-0.31, 6.43, 30.12], [-2.83, 5.19, 30.09], [2.76, 6.43, 39.19], [1.01, 4.02, 39.49], [-1.61, 2.71, 39.49], [-0.91, 4.59, 37.18], [-2.75, 2.14, 37.06], [2.14, 4.59, 37.06], [2.76, 6.42, 34.79], [0.91, 3.97, 34.79], [-1.51, 2.75, 34.79], [-0.89, 4.6, 32.46], [-2.77, 2.09, 32.52], [2.17, 4.63, 32.51], [-4.68, 2.74, 30.33], [1.01, 4.05, 30.15], [-1.61, 2.75, 30.21], [-8.26, 10.1, 39.19], [-10.01, 7.69, 39.49], [-0.39, 0.27, 39.49], [0.31, 2.14, 37.18], [4.59, 5.81, 37.06], [-8.87, 8.26, 37.06], [-8.26, 10.09, 34.79], [-10.1, 7.64, 34.79], [-0.29, 0.31, 34.79], [0.28, 2.14, 32.45], [4.63, 5.81, 32.46], [-8.93, 8.25, 32.47], [2.73, 6.43, 30.24], [-10.13, 7.67, 30.1], [-0.42, 0.3, 29.99]], "largest_force_eV_per_A": 0.038}, "notes_on_the_results": {"known_limit": "Against measurements of liquid metals on crystals with a gap, this method's works of separation did worse than predicting no change. They are those of ideal, clean faces, and can be many times the measured ones, above all on diamond, SiC and nitrides. Our DFT code often warns that a k-mesh, which is shifted off Γ, lacks the crystal's symmetry. For 107 bulk crystals with that warning, the HSE06 gaps were within 0.1 eV of VASP's. Its effect on the slabs is untested. ", "warnings": ["Cu₂CdSiTe₄'s bare levels, and so the dipole, are those of its partly filled plane, and may be far from a real surface's. So may the line-up, where the crystals hardly bond.", "The joined cell has rearranged, moving an atom of Te in Cu₂CdSiTe₄ by 1.8 Å, and another search could end elsewhere.", "Alone, the slab of Cu₂CdSiTe₄ has rearranged, moving an atom of Cu by 1.3 Å. Its bare levels are that slab's, and the work is measured against it."]}, "run_times": ["structure search with the learned potential PET-MAD and D3 (171 atoms): 353 s on 16 vCPUs (AMD EPYC).", "r²SCAN+rVV10 potentials and edges of a bulk crystal in our DFT code (8 atoms): 8 s on 16 vCPUs (AMD EPYC).", "HSE06 band edges of a bulk crystal in our DFT code (8 atoms): 15 s on 16 vCPUs (AMD EPYC).", "r²SCAN+rVV10 relaxation of a slab in our DFT code, 3 runs (75 to 171 atoms): 124 to 1,544 s each on 16 vCPUs (AMD EPYC, Intel Xeon).", "r²SCAN+rVV10 single point of a slab in our DFT code (171 atoms): 640 s on 60 vCPUs (Intel Xeon).", "r²SCAN+rVV10 single point of a slab in our DFT code, 2 runs (75 to 96 atoms): 147 to 163 s each on 16 vCPUs (AMD EPYC, Intel Xeon)."]}